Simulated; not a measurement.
{"material": "Fm-3m CaF₂(110) on I4/mmm BaO₂(001)", "family": "junctions of semiconductors and insulators", "design": {"substrate": "BaO2", "film": "CaF2", "fit": 1}, "method": "One abrupt interface between two stoichiometric slabs in vacuum, at 0 K, with the film strained to the substrate. Indices are on the axes of each space group's standard setting. Each crystal was relaxed beforehand in r²SCAN+rVV10 in VASP. The learned potential PET-MAD ranked its faces and endings, and with D3 chose the arrangement, and but for magnetic metals and some other magnets set the film's thinning and inner displacements and each slab's far face, which DFT holds as they are. r²SCAN+rVV10 in our DFT code (PAW, 480 eV, dipole correction) relaxed up to 6 Å on each side of the interface, and the same atoms of each slab alone, for up to three pairs of endings. The values are those of the pair with the highest work of separation less the cost of its two cuts, which is the potential's less what the bare slabs gain in DFT. Band edges are those of the unstrained bulk crystals in HSE06, plus any spin–orbit shift from r²SCAN in VASP, lined up by the atoms' potentials in each slab's middle, and followed to the interface along any field there.", "check_against_measurements": {"summary": "The valence offsets were compared with published measurements on 103 pairs, whatever face was measured, and the conduction offsets on 40, many of them derived from measured gaps. They were 0.91 and 0.93 eV off (root mean square). Half of the valence offsets were within 0.38 eV, but 19 missed by over 1 eV, and the worst by 3.9 eV. Sorted afterwards, those with a face that is said to be made neutral by a partly filled plane, or with a warning of a field, did no better than predicting no change, and those with a gap of over 6 eV were about 1.2 eV off. The work and the dipole are unchecked. About a fifth of the library was added after this comparison: most of its magnets, ordered alloys and semimetals, every crystal of over 24 atoms, and those with Pr, Nd or a noble gas.", "properties": {"valence offset": {"bar": "missed, with a mean error in a change of 0.92 eV, against a bar of 0.35 and 1.76 for predicting no change", "least_change_taken_as_resolved": "0.95 eV"}, "conduction offset": {"bar": "missed, with a mean error in a change of 0.70 eV, against a bar of 0.35 and 1.42 for predicting no change", "least_change_taken_as_resolved": "0.95 eV"}}}, "known_limit": "Our DFT code often warns that a k-mesh, which is shifted off Γ, lacks the crystal's symmetry. For 107 bulk crystals with that warning, the HSE06 gaps were within 0.1 eV of VASP's. Its effect on the slabs is untested.", "warnings": ["Nothing tests how far the two crystals would react in time, or whether this interface could be grown. Other faces, endings or oxygen contents can give very different values."], "substrate": {"formula": "BaO2", "space_group": "I4/mmm", "lattice_lengths_A": [3.79, 3.79, 6.813], "face": "(001)", "cells_in_the_ending": 1, "outer_planes_before_relaxing": "O, Ba at 0.7 Å, O at 1.5 Å", "on_the_relaxed_bare_face": "each element's outermost atom lies at a depth of 0.0 Å for O and 0.8 Å for Ba", "hse06_gap_eV": 3.86, "r2scan_rvv10_gap_without_spin_orbit_coupling_eV": 2.68, "spin_orbit_coupling_included": true, "bare_ionisation_energy_eV": 5.54, "bare_electron_affinity_eV": 1.68}, "film": {"formula": "CaF2", "space_group": "Fm-3m", "lattice_lengths_A": [5.427, 5.427, 5.427], "face": "(110)", "cells_in_the_ending": 1, "outer_planes_before_relaxing": "CaF₂, CaF₂ at 1.9 Å", "on_the_relaxed_bare_face": "each element's outermost atom lies at a depth of 0.0 Å for F and 0.2 Å for Ca", "note": "The lattice lengths are the unstrained crystal's, and the bare levels the strained film's.", "hse06_gap_eV": 9.49, "r2scan_rvv10_gap_without_spin_orbit_coupling_eV": 7.94, "spin_orbit_coupling_included": false, "bare_ionisation_energy_eV": 8.95, "bare_electron_affinity_eV": -0.54}, "fit": "2 cells of CaF₂(110) on 3 of BaO₂(001), with [1-10] along [100], in 43.1 Å² and 114 atoms; the film is strained by +4.8% and −1.2% in the plane and −0.9% along its normal", "values": {"valence_offset_eV": -3.76, "conduction_offset_eV": 1.87, "work_of_separation_J_per_m2": 0.88, "shortest_distance_across_A": 2.28, "interface_dipole_eV": -0.35, "alignment": "straddling (type I), with the lower conduction edge in BaO₂ and the higher valence edge in BaO₂"}, "standard_errors": {}, "definitions": {"valence_offset_eV": "The film's valence edge less the substrate's.", "conduction_offset_eV": "The film's conduction edge less the substrate's.", "work_of_separation_J_per_m2": "The energy to part the interface into two relaxed slabs, with the film still strained.", "shortest_distance_across_A": "The shortest distance between an atom of the substrate and one of the film.", "interface_dipole_eV": "How far joining raises the film's levels against the substrate's, from where a common vacuum level puts them."}, "search": ["the learned potential PET-MAD, with D3's dispersion, relaxed 32 placings, and has a work of separation of 0.93 J/m² for this one", "BaO₂ ends, before relaxing and in one cell of its face, in O, Ba at 0.7 Å, O at 1.5 Å", "CaF₂ ends, before relaxing and in one cell of its face, in CaF₂, CaF₂ at 1.9 Å"], "other_endings": [], "bonding": "shortest distance across 2.28 Å (Ca–O, the film's atom first); contacts within 1.17 times their covalent radii and 0.7 Å of both atoms' shortest: Ca–O 4.6 per nm² at 2.28 Å, F–Ba 9.3 per nm² at 2.79–2.92 Å", "structure": {"cell_A": [[3.79, 0.0, 0.0], [0.0, 11.371, 0.0], [0.0, 0.0, 51.2]], "symbols": "O Ba O O Ba O O Ba O O Ba O O Ba O O Ba O O Ba O O Ba O O Ba O O Ba O O Ba O O Ba O O Ba O O Ba O O Ba O O Ba O O Ba O O Ba O Ca F F Ca F F Ca F F Ca F F Ca F F Ca F F Ca F F Ca F F Ca F F Ca F F Ca F F Ca F F Ca F F Ca F F Ca F F Ca F F Ca F F Ca F F Ca F F Ca F F", "substrate_atoms": 54, "positions_from_the_learned_potential_A": [[3.79, 3.78, 6.73], [1.89, 1.88, 7.49], [3.78, 11.36, 8.23], [1.89, 1.9, 10.13], [3.79, 11.36, 10.87], [1.9, 1.9, 11.61], [3.79, 3.79, 13.53], [1.9, 1.9, 14.27], [0.0, 0.0, 15.02], [1.9, 1.9, 16.93], [0.0, 0.0, 17.68], [1.9, 1.9, 18.42], [3.79, 3.79, 20.34], [1.89, 1.89, 21.06], [0.0, 11.37, 21.81], [1.9, 1.9, 23.63], [0.0, 0.07, 24.44], [1.9, 1.9, 25.11], [3.79, 7.57, 6.73], [1.89, 5.67, 7.49], [3.78, 3.78, 8.23], [1.89, 5.69, 10.13], [3.79, 3.78, 10.87], [1.9, 5.69, 11.61], [3.79, 7.58, 13.53], [1.9, 5.69, 14.27], [0.0, 3.79, 15.02], [1.9, 5.69, 16.93], [0.0, 3.79, 17.68], [1.9, 5.69, 18.42], [3.79, 7.58, 20.34], [1.9, 5.71, 21.14], [3.79, 3.8, 21.81], [1.88, 5.72, 23.81], [0.0, 3.72, 24.44], [1.91, 5.59, 25.28], [3.79, 11.36, 6.73], [1.89, 9.46, 7.49], [3.78, 7.57, 8.23], [1.89, 9.48, 10.13], [3.79, 7.57, 10.87], [1.9, 9.48, 11.61], [3.79, 11.37, 13.53], [1.9, 9.48, 14.27], [0.0, 7.58, 15.02], [1.9, 9.48, 16.93], [0.0, 7.58, 17.68], [1.9, 9.48, 18.42], [3.79, 11.37, 20.34], [1.89, 9.45, 21.14], [0.0, 7.58, 21.83], [1.9, 9.46, 23.81], [0.0, 7.58, 24.85], [1.9, 9.57, 25.28], [0.0, 1.9, 44.26], [1.9, 0.57, 44.47], [1.9, 3.22, 44.46], [1.9, 4.74, 42.64], [0.0, 3.33, 42.52], [0.0, 0.46, 42.52], [0.0, 1.9, 40.61], [1.9, 0.47, 40.65], [1.9, 3.32, 40.65], [1.9, 4.74, 38.74], [0.0, 3.32, 38.74], [0.0, 0.47, 38.74], [0.0, 1.9, 36.84], [1.9, 0.47, 36.84], [1.9, 3.32, 36.84], [1.9, 4.74, 34.94], [0.0, 3.32, 34.94], [0.0, 0.47, 34.94], [0.0, 1.9, 33.04], [1.9, 0.47, 33.04], [1.9, 3.32, 33.04], [1.9, 4.72, 31.18], [0.0, 3.3, 31.07], [0.0, 0.49, 31.07], [0.0, 1.9, 29.09], [1.9, 0.49, 29.16], [1.9, 3.3, 29.17], [1.9, 4.86, 27.49], [0.0, 3.51, 27.16], [0.0, 0.28, 27.16], [0.0, 7.58, 44.26], [1.9, 6.26, 44.47], [1.9, 8.9, 44.46], [1.9, 10.42, 42.64], [0.0, 9.01, 42.52], [0.0, 6.15, 42.52], [0.0, 7.58, 40.61], [1.9, 6.16, 40.65], [1.9, 9.0, 40.65], [1.9, 10.42, 38.74], [0.0, 9.0, 38.74], [0.0, 6.16, 38.74], [0.0, 7.58, 36.84], [1.9, 6.16, 36.84], [1.9, 9.0, 36.84], [1.9, 10.42, 34.94], [0.0, 9.0, 34.94], [0.0, 6.16, 34.94], [0.0, 7.58, 33.04], [1.9, 6.16, 33.04], [1.9, 9.0, 33.04], [1.9, 10.44, 31.18], [0.0, 9.03, 31.15], [0.0, 6.14, 31.15], [0.0, 7.58, 29.28], [1.9, 6.18, 29.31], [1.9, 8.98, 29.31], [1.9, 10.3, 27.49], [0.0, 8.94, 27.36], [0.0, 6.22, 27.36]], "relaxed_positions_A": [[3.79, 3.78, 6.73], [1.89, 1.88, 7.49], [3.78, 11.36, 8.23], [1.89, 1.9, 10.13], [3.79, 11.36, 10.87], [1.9, 1.9, 11.61], [3.79, 3.79, 13.53], [1.9, 1.9, 14.27], [0.0, 0.0, 15.02], [1.9, 1.9, 16.93], [0.0, 0.0, 17.68], [1.9, 1.9, 18.42], [3.79, 3.79, 20.34], [1.89, 1.89, 21.04], [0.0, 11.36, 21.81], [1.9, 1.9, 23.65], [0.0, 0.07, 24.41], [1.9, 1.9, 25.14], [3.79, 7.57, 6.73], [1.89, 5.67, 7.49], [3.78, 3.78, 8.23], [1.89, 5.69, 10.13], [3.79, 3.78, 10.87], [1.9, 5.69, 11.61], [3.79, 7.58, 13.53], [1.9, 5.69, 14.27], [0.0, 3.79, 15.02], [1.9, 5.69, 16.93], [0.0, 3.79, 17.68], [1.9, 5.69, 18.42], [3.79, 7.58, 20.34], [1.9, 5.71, 21.1], [3.79, 3.8, 21.81], [1.89, 5.72, 23.84], [0.0, 3.72, 24.41], [1.9, 5.58, 25.3], [3.79, 11.36, 6.73], [1.89, 9.46, 7.49], [3.78, 7.57, 8.23], [1.89, 9.48, 10.13], [3.79, 7.57, 10.87], [1.9, 9.48, 11.61], [3.79, 11.37, 13.53], [1.9, 9.48, 14.27], [0.0, 7.58, 15.02], [1.9, 9.48, 16.93], [0.0, 7.58, 17.68], [1.9, 9.48, 18.42], [3.79, 11.37, 20.34], [1.9, 9.45, 21.1], [0.0, 7.58, 21.83], [1.9, 9.44, 23.84], [0.0, 7.58, 24.8], [1.9, 9.58, 25.3], [0.0, 1.9, 44.23], [1.9, 0.57, 44.44], [1.9, 3.22, 44.43], [1.9, 4.74, 42.61], [0.0, 3.33, 42.49], [0.0, 0.46, 42.49], [0.0, 1.9, 40.58], [1.9, 0.47, 40.62], [1.9, 3.32, 40.62], [1.9, 4.74, 38.71], [0.0, 3.32, 38.71], [0.0, 0.47, 38.71], [0.0, 1.9, 36.81], [1.9, 0.47, 36.81], [1.9, 3.32, 36.81], [1.9, 4.74, 34.91], [0.0, 3.32, 34.91], [0.0, 0.47, 34.91], [0.0, 1.9, 33.01], [1.9, 0.47, 33.01], [1.9, 3.32, 33.01], [1.9, 4.71, 31.14], [0.0, 3.3, 31.07], [0.0, 0.49, 31.07], [0.0, 1.9, 29.04], [1.9, 0.49, 29.17], [1.9, 3.31, 29.17], [1.9, 4.86, 27.46], [0.0, 3.51, 27.2], [0.0, 0.28, 27.2], [0.0, 7.58, 44.23], [1.9, 6.26, 44.44], [1.9, 8.9, 44.43], [1.9, 10.42, 42.61], [0.0, 9.01, 42.49], [0.0, 6.15, 42.49], [0.0, 7.58, 40.58], [1.9, 6.16, 40.62], [1.9, 9.0, 40.62], [1.9, 10.42, 38.71], [0.0, 9.0, 38.71], [0.0, 6.16, 38.71], [0.0, 7.58, 36.81], [1.9, 6.16, 36.81], [1.9, 9.0, 36.81], [1.9, 10.42, 34.91], [0.0, 9.0, 34.91], [0.0, 6.16, 34.91], [0.0, 7.58, 33.01], [1.9, 6.16, 33.01], [1.9, 9.0, 33.01], [1.9, 10.45, 31.14], [0.0, 9.03, 31.15], [0.0, 6.14, 31.15], [0.0, 7.58, 29.26], [1.9, 6.18, 29.31], [1.9, 8.98, 29.31], [1.9, 10.3, 27.46], [0.0, 8.95, 27.39], [0.0, 6.22, 27.39]], "largest_force_eV_per_A": 0.017}, "run_times": ["structure search with the learned potential PET-MAD and D3 (114 atoms): 205 s on 16 vCPUs (AMD EPYC).", "r²SCAN+rVV10 potentials and edges of a bulk crystal in our DFT code, 2 runs (3 atoms): 4 to 9 s each on 16 vCPUs (Intel Xeon).", "HSE06 band edges of a bulk crystal in our DFT code, 2 runs (3 atoms): 5 to 8 s each on 16 vCPUs (AMD EPYC, Intel Xeon).", "r²SCAN+rVV10 relaxation of a slab in our DFT code, 3 runs (54 to 114 atoms): 27 to 292 s each on 16 vCPUs (AMD EPYC).", "r²SCAN+rVV10 single point of a slab in our DFT code, 3 runs (54 to 114 atoms): 16 to 69 s each on 16 vCPUs (AMD EPYC)."]}